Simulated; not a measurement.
{"formula": "Y5PdIn2", "space_group": "Pbam", "property": "orbital make-up of the electronic states", "method": {"name": "r²SCAN, with Löwdin's projections of the states", "program": "our DFT code", "known_error": "In our tests on 61 crystals, our DFT code and VASP agreed within 0.05 eV on a centre and 1 point on a share nine times in ten, but another choice of orbitals often changes a share by 10 to 60% of itself, and typically moves a centre by 0.1 eV, or by 0.3 for an early metal's d and 0.7 for a metal's p."}, "notes": ["Our DFT code projects the states on free atoms' orbitals, made orthogonal by Löwdin's method, and our own script averages over energy, so counts and shares are approximate.", "A shell's centre is the mean energy of the middle 80% of its filled states, over all its element's atoms, and its marks are the means around their 10% and 90% points. Its count includes its share of the bonds, so a formally empty shell has one too.", "Energies are from the Fermi level, and states are counted down to −12 eV, or −17 for Y 4d, In 5s and In 5p. A shell may have gaps between its marks, so its centre is a mean and needn't be a level. Weight in a distant band can pull a mark far out, and the centre too.", "Densities of states are of both spins, and are converged to about 5%, except beside narrow peaks and in dips. Those at the Fermi level are averaged over about 0.1 eV, so beside a steep edge they take in its tail.", "The rest of the states lies in shells that aren't named, such as most elements' outer s, or in no orbital, as between the atoms. Most metals' empty p shells aren't projected on, so their neighbours' counts and shares take in part of that weight.", "The d shell of Y is wide enough to take in part of the neighbours' states, so its weight in the filled states and at the Fermi level can be too high.", "These states are calculated without spin–orbit coupling, which would split In 5p."], "values": {"filled_shells": {"Y 4d": {"electrons_per_atom": 1.9, "centre_eV": -1.62, "lower_mark_eV": -4.4, "upper_mark_eV": -0.3}, "Pd 4d": {"electrons_per_atom": 9.2, "centre_eV": -3.63, "lower_mark_eV": -3.9, "upper_mark_eV": -3.2}, "In 5s": {"electrons_per_atom": 1.2, "centre_eV": -5.68, "lower_mark_eV": -6.5, "upper_mark_eV": -3.6}, "In 5p": {"electrons_per_atom": 2.6, "centre_eV": -1.58, "lower_mark_eV": -3.4, "upper_mark_eV": -0.4}}, "states_at_the_fermi_level_per_eV_per_atom": 0.72, "mean_states_per_eV_per_atom_in_ranges_from_the_fermi_level": {"−1.5 to 0 eV": 0.8, "−0.3 to 0 eV": 0.66, "0 to 0.3 eV": 0.98, "0 to 1.5 eV": 1.0}, "shares_at_the_fermi_level_percent": {"Y 4d": 74, "In 5p": 11, "Pd 4d": 3, "In 5s": 1, "the rest": 11}, "states_at_the_fermi_level_per_eV_per_atom_of_its_element": {"Y 4d": 0.86, "Pd 4d": 0.18, "In 5s": 0.015, "In 5p": 0.33}}, "structure": {"cell": {"a": 7.2, "b": 12.627, "c": 4.837}, "sites": [["Y", "2a", 0, 0, 0], ["Y", "4g", 0.124, 0.2862, 0], ["Y", "4h", 0.1817, 0.5846, 0.5], ["Pd", "2c", 0, 0.5, 0], ["In", "4h", 0.1059, 0.8396, 0.5]], "relaxed_in": "r²SCAN", "starting_structure": "a guess, made by putting other elements into a known structure and scaling its cell"}, "ground_state": {"method": "r²SCAN", "program": "our DFT code", "energy_above_hull_meV_per_atom": 40, "magnetic_order": "none"}, "notes_on_the_results": {"notes": ["Within 1.5 eV of the Fermi level the density of states, per eV and atom and averaged over about 0.1 eV, is highest (1.27) at +0.85 eV. Within 1.5 eV of the Fermi level it is lowest (0.53) at the lower end of that range."]}, "run_times": {"this_property": ["Our DFT code, r²SCAN single point with density of states (16 atoms, 120 k-points, 756-point k-mesh for the density of states): 1.8 min on 16 vCPUs (Intel Xeon)."]}}